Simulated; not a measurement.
{"material": "Pnma NdScO₃(001) on Pnma YScO₃(001)", "family": "junctions of semiconductors and insulators", "design": {"substrate": "YScO3", "film": "NdScO3", "fit": 1}, "method": "One abrupt interface between two stoichiometric slabs in vacuum, at 0 K, with the film strained to the substrate. Indices are on the axes of each space group's standard setting. Each crystal was relaxed beforehand in r²SCAN+rVV10 in VASP. The learned potential PET-MAD ranked its faces and endings, and with D3 chose the arrangement, and but for magnetic metals and some other magnets set the film's thinning and inner displacements and each slab's far face, which DFT holds as they are. r²SCAN+rVV10 in our DFT code (PAW, 480 eV, dipole correction) relaxed up to 6 Å on each side of the interface, and the same atoms of each slab alone, for up to three pairs of endings. The values are those of the pair with the highest work of separation less the cost of its two cuts, which is the potential's less what the bare slabs gain in DFT. Band edges are those of the unstrained bulk crystals in HSE06, plus any spin–orbit shift from r²SCAN in VASP, lined up by the atoms' potentials in each slab's middle, and followed to the interface along any field there.", "check_against_measurements": {"summary": "The valence offsets were compared with published measurements on 103 pairs, whatever face was measured, and the conduction offsets on 40, many of them derived from measured gaps. They were 0.91 and 0.93 eV off (root mean square). Half of the valence offsets were within 0.38 eV, but 19 missed by over 1 eV, and the worst by 3.9 eV. Sorted afterwards, those with a face that is said to be made neutral by a partly filled plane, or with a warning of a field, did no better than predicting no change, and those with a gap of over 6 eV were about 1.2 eV off. The work and the dipole are unchecked. About a fifth of the library was added after this comparison: most of its magnets, ordered alloys and semimetals, every crystal of over 24 atoms, and those with Pr, Nd or a noble gas.", "properties": {"valence offset": {"bar": "missed, with a mean error in a change of 0.92 eV, against a bar of 0.35 and 1.76 for predicting no change", "least_change_taken_as_resolved": "0.95 eV"}, "conduction offset": {"bar": "missed, with a mean error in a change of 0.70 eV, against a bar of 0.35 and 1.42 for predicting no change", "least_change_taken_as_resolved": "0.95 eV"}}}, "warnings": ["The 4f electrons of Nd are held in the core, as for a trivalent atom, by pslibrary's PAW files with an added f projector that was set by agreement with VASP.", "In real NdScO₃, 4f levels can lie inside this gap, which may then be narrower by half an eV or more, and neither code has them.", "Nothing tests how far the two crystals would react in time, or whether this interface could be grown. Other faces, endings or oxygen contents can give very different values."], "substrate": {"formula": "YScO3", "space_group": "Pnma", "lattice_lengths_A": [5.715, 7.888, 5.417], "face": "(001)", "cells_in_the_ending": 1, "outer_planes_before_relaxing": "O₂, O at 0.3 Å, Y₂Sc₂ at 1.0 Å, O at 1.7 Å", "on_the_relaxed_bare_face": "each element's outermost atom lies at a depth of 0.0 Å for O, 0.7 Å for Y and 0.8 Å for Sc", "hse06_gap_eV": 6.3, "r2scan_rvv10_gap_without_spin_orbit_coupling_eV": 5.03, "spin_orbit_coupling_included": true, "bare_ionisation_energy_eV": 6.72, "bare_electron_affinity_eV": 0.42}, "film": {"formula": "NdScO3", "space_group": "Pnma", "lattice_lengths_A": [5.796, 8.004, 5.571], "face": "(001)", "cells_in_the_ending": 1, "outer_planes_before_relaxing": "O₂, O at 0.5 Å, Nd₂Sc₂ at 1.1 Å, O at 1.7 Å", "on_the_relaxed_bare_face": "each element's outermost atom lies at a depth of 0.0 Å for O, 0.6 Å for Nd and 0.8 Å for Sc", "note": "The lattice lengths are the unstrained crystal's, and the bare levels the strained film's.", "hse06_gap_eV": 6.12, "r2scan_rvv10_gap_without_spin_orbit_coupling_eV": 4.91, "spin_orbit_coupling_included": true, "bare_ionisation_energy_eV": 6.6, "bare_electron_affinity_eV": 0.48}, "fit": "1 cell of NdScO₃(001) on 1 of YScO₃(001), with [100] along [100], in 45.1 Å² and 140 atoms; the film is strained by −1.4% and −1.4% in the plane and +1.2% along its normal", "values": {"valence_offset_eV": -0.17, "conduction_offset_eV": -0.35, "work_of_separation_J_per_m2": 3.38, "shortest_distance_across_A": 2.07, "interface_dipole_eV": -0.3, "alignment": "staggered (type II), with the lower conduction edge in NdScO₃ and the higher valence edge in YScO₃"}, "standard_errors": {}, "definitions": {"valence_offset_eV": "The film's valence edge less the substrate's.", "conduction_offset_eV": "The film's conduction edge less the substrate's.", "work_of_separation_J_per_m2": "The energy to part the interface into two relaxed slabs, with the film still strained.", "shortest_distance_across_A": "The shortest distance between an atom of the substrate and one of the film.", "interface_dipole_eV": "How far joining raises the film's levels against the substrate's, from where a common vacuum level puts them."}, "search": ["the learned potential PET-MAD, with D3's dispersion, relaxed 32 placings, and has a work of separation of 3.36 J/m² for this one", "YScO₃ ends, before relaxing and in one cell of its face, in O₂, O at 0.3 Å, Y₂Sc₂ at 1.0 Å, O at 1.7 Å", "NdScO₃ ends, before relaxing and in one cell of its face, in O₂, O at 0.5 Å, Nd₂Sc₂ at 1.1 Å, O at 1.7 Å", "the potential has no spin, and was given La in place of Nd"], "other_endings": [], "bonding": "shortest distance across 2.07 Å (O–Sc, the film's atom first); contacts within 1.17 times their covalent radii and 0.7 Å of both atoms' shortest: O–Sc 4.4 per nm² at 2.07 Å, Sc–O 4.4 per nm² at 2.08–2.09 Å, O–Y 6.7 per nm² at 2.24–2.55 Å, Nd–O 6.7 per nm² at 2.31–2.64 Å", "structure": {"cell_A": [[5.715, 0.0, 0.0], [0.0, 7.888, 0.0], [0.0, 0.0, 51.2]], "symbols": "O O O Y Sc Sc Y O O O O O O Y Sc Sc Y O O O O O O Y Sc Sc Y O O O O O O Y Sc Sc Y O O O O O O Y Sc Sc Y O O O O O O Y Sc Sc Y O O O O O O Y Sc Sc Y O O O O O O Nd Sc Sc Nd O O O O O O Nd Sc Sc Nd O O O O O O Nd Sc Sc Nd O O O O O O Nd Sc Sc Nd O O O O O O Nd Sc Sc Nd O O O O O O Nd Sc Sc Nd O O O O O O Nd Sc Sc Nd O O O", "substrate_atoms": 70, "positions_from_the_learned_potential_A": [[2.09, 3.76, 6.74], [2.09, 0.18, 6.74], [0.33, 5.92, 7.01], [3.08, 1.97, 7.48], [0.22, 7.85, 7.53], [0.22, 3.98, 7.52], [2.61, 5.92, 7.51], [5.35, 1.97, 7.78], [4.06, 4.49, 8.6], [4.07, 7.34, 8.6], [1.08, 4.36, 9.29], [1.09, 7.46, 9.29], [2.53, 1.97, 9.56], [5.36, 5.91, 10.07], [2.9, 7.87, 10.23], [2.9, 3.96, 10.23], [0.38, 1.97, 10.34], [3.2, 5.92, 10.93], [4.61, 3.38, 11.27], [4.61, 0.57, 11.27], [1.76, 3.41, 11.9], [1.76, 0.53, 11.9], [0.33, 5.92, 12.23], [3.22, 1.97, 12.83], [0.0, 0.0, 12.93], [0.0, 3.94, 12.93], [2.49, 5.92, 13.03], [5.39, 1.97, 13.63], [3.96, 4.48, 13.96], [3.96, 7.36, 13.96], [1.1, 4.48, 14.61], [1.1, 7.36, 14.61], [2.53, 1.97, 14.94], [5.35, 5.92, 15.54], [2.86, 0.0, 15.64], [2.86, 3.94, 15.64], [0.36, 1.97, 15.74], [3.18, 5.92, 16.34], [4.61, 3.41, 16.66], [4.61, 0.53, 16.66], [1.76, 3.41, 17.32], [1.76, 0.53, 17.32], [0.33, 5.92, 17.64], [3.22, 1.97, 18.24], [0.0, 0.0, 18.35], [0.0, 3.94, 18.35], [2.49, 5.92, 18.45], [5.39, 1.97, 19.05], [3.96, 4.48, 19.37], [3.96, 7.36, 19.37], [1.11, 4.48, 20.02], [1.1, 7.35, 20.02], [2.53, 1.97, 20.35], [5.34, 5.92, 20.93], [2.85, 7.89, 21.05], [2.85, 3.94, 21.05], [0.36, 1.97, 21.16], [3.18, 5.92, 21.77], [4.61, 3.42, 22.06], [4.61, 0.52, 22.06], [1.75, 3.4, 22.72], [1.75, 0.54, 22.72], [0.33, 5.91, 23.06], [3.21, 1.97, 23.67], [5.71, 7.87, 23.72], [5.71, 3.95, 23.72], [2.52, 5.91, 23.88], [5.4, 1.97, 24.35], [3.96, 4.42, 24.81], [3.97, 7.4, 24.81], [4.9, 0.08, 44.46], [4.9, 3.86, 44.46], [2.55, 5.91, 44.21], [0.17, 1.97, 43.57], [3.1, 4.03, 43.58], [3.1, 7.8, 43.58], [0.19, 5.92, 43.78], [2.67, 1.97, 43.45], [1.26, 7.57, 42.37], [1.25, 4.25, 42.37], [3.98, 7.55, 41.82], [3.97, 4.27, 41.81], [5.47, 1.97, 41.26], [2.62, 5.91, 40.75], [0.02, 3.95, 40.71], [0.02, 7.88, 40.71], [3.04, 1.97, 40.78], [0.21, 5.91, 40.16], [1.73, 0.42, 39.58], [1.73, 3.52, 39.58], [4.61, 0.34, 38.95], [4.61, 3.59, 38.95], [3.07, 5.91, 38.44], [0.28, 1.97, 37.91], [2.85, 3.94, 37.86], [2.85, 7.88, 37.86], [5.42, 5.91, 37.82], [2.63, 1.97, 37.29], [1.09, 7.53, 36.78], [1.09, 4.29, 36.78], [3.95, 7.54, 36.13], [3.95, 4.29, 36.13], [5.49, 1.97, 35.62], [2.56, 5.91, 35.09], [5.71, 3.94, 35.05], [5.71, 7.88, 35.04], [3.14, 1.97, 35.0], [0.21, 5.91, 34.47], [1.75, 0.34, 33.96], [1.75, 3.59, 33.96], [4.61, 0.34, 33.31], [4.61, 3.59, 33.32], [3.07, 5.91, 32.8], [0.28, 1.97, 32.27], [2.85, 3.94, 32.23], [2.85, 7.88, 32.23], [5.42, 5.91, 32.19], [2.63, 1.97, 31.65], [1.09, 7.53, 31.14], [1.09, 4.29, 31.14], [3.96, 7.49, 30.5], [3.96, 4.33, 30.5], [5.5, 1.97, 29.94], [2.6, 5.91, 29.4], [5.69, 3.93, 29.4], [5.69, 0.0, 29.4], [3.08, 1.97, 29.33], [0.18, 5.91, 28.87], [1.66, 0.4, 28.2], [1.66, 3.53, 28.2], [4.52, 0.39, 27.69], [4.52, 3.54, 27.69], [3.02, 5.91, 27.1], [0.22, 1.97, 26.61], [2.83, 3.93, 26.49], [2.83, 0.0, 26.49], [5.43, 5.91, 26.52], [2.65, 1.97, 25.85], [1.14, 7.41, 25.39], [1.14, 4.41, 25.39]], "relaxed_positions_A": [[2.09, 3.76, 6.74], [2.09, 0.18, 6.74], [0.33, 5.92, 7.01], [3.08, 1.97, 7.48], [0.22, 7.85, 7.53], [0.22, 3.98, 7.52], [2.61, 5.92, 7.51], [5.35, 1.97, 7.78], [4.06, 4.49, 8.6], [4.07, 7.34, 8.6], [1.08, 4.36, 9.29], [1.09, 7.46, 9.29], [2.53, 1.97, 9.56], [5.36, 5.91, 10.07], [2.9, 7.87, 10.23], [2.9, 3.96, 10.23], [0.38, 1.97, 10.34], [3.2, 5.92, 10.93], [4.61, 3.38, 11.27], [4.61, 0.57, 11.27], [1.76, 3.41, 11.9], [1.76, 0.53, 11.9], [0.33, 5.92, 12.23], [3.22, 1.97, 12.83], [0.0, 0.0, 12.93], [0.0, 3.94, 12.93], [2.49, 5.92, 13.03], [5.39, 1.97, 13.63], [3.96, 4.48, 13.96], [3.96, 7.36, 13.96], [1.1, 4.48, 14.61], [1.1, 7.36, 14.61], [2.53, 1.97, 14.94], [5.35, 5.92, 15.54], [2.86, 0.0, 15.64], [2.86, 3.94, 15.64], [0.36, 1.97, 15.74], [3.18, 5.92, 16.34], [4.61, 3.41, 16.66], [4.61, 0.53, 16.66], [1.76, 3.41, 17.32], [1.76, 0.53, 17.32], [0.33, 5.92, 17.64], [3.22, 1.97, 18.24], [0.0, 0.0, 18.35], [0.0, 3.94, 18.35], [2.49, 5.92, 18.45], [5.39, 1.97, 19.05], [3.96, 4.48, 19.37], [3.96, 7.36, 19.37], [1.1, 4.48, 20.02], [1.1, 7.35, 20.02], [2.53, 1.97, 20.35], [5.34, 5.92, 20.94], [2.85, 7.89, 21.05], [2.85, 3.94, 21.05], [0.36, 1.97, 21.16], [3.18, 5.92, 21.77], [4.61, 3.42, 22.07], [4.61, 0.52, 22.07], [1.75, 3.41, 22.72], [1.75, 0.53, 22.72], [0.33, 5.91, 23.06], [3.21, 1.97, 23.66], [5.71, 7.88, 23.74], [5.71, 3.95, 23.74], [2.51, 5.91, 23.88], [5.39, 1.97, 24.38], [3.96, 4.44, 24.81], [3.96, 7.38, 24.81], [4.91, 0.08, 44.37], [4.91, 3.86, 44.37], [2.56, 5.92, 44.12], [0.18, 1.98, 43.48], [3.11, 4.03, 43.49], [3.11, 7.8, 43.49], [0.2, 5.92, 43.69], [2.68, 1.97, 43.36], [1.27, 7.58, 42.28], [1.26, 4.25, 42.28], [3.99, 7.55, 41.73], [3.98, 4.27, 41.72], [5.48, 1.97, 41.17], [2.63, 5.91, 40.66], [0.03, 3.95, 40.62], [0.03, 7.88, 40.62], [3.05, 1.97, 40.69], [0.22, 5.92, 40.07], [1.74, 0.42, 39.49], [1.74, 3.52, 39.49], [4.62, 0.34, 38.86], [4.62, 3.59, 38.86], [3.08, 5.91, 38.35], [0.29, 1.97, 37.82], [2.86, 3.94, 37.77], [2.86, 7.89, 37.77], [5.43, 5.91, 37.73], [2.64, 1.97, 37.2], [1.1, 7.54, 36.69], [1.1, 4.29, 36.69], [3.96, 7.54, 36.04], [3.96, 4.29, 36.04], [5.5, 1.97, 35.53], [2.57, 5.91, 35.0], [5.72, 3.94, 34.96], [5.72, 7.89, 34.95], [3.15, 1.97, 34.91], [0.22, 5.91, 34.38], [1.76, 0.35, 33.87], [1.76, 3.59, 33.87], [4.62, 0.34, 33.22], [4.62, 3.59, 33.23], [3.08, 5.91, 32.71], [0.29, 1.97, 32.18], [2.86, 3.94, 32.14], [2.86, 7.89, 32.14], [5.43, 5.91, 32.1], [2.64, 1.97, 31.56], [1.1, 7.54, 31.05], [1.1, 4.29, 31.05], [3.96, 7.46, 30.42], [3.96, 4.37, 30.42], [5.47, 1.97, 29.92], [2.55, 5.91, 29.38], [5.69, 3.94, 29.33], [5.69, 0.0, 29.33], [3.13, 1.97, 29.27], [0.21, 5.91, 28.76], [1.69, 0.45, 28.19], [1.69, 3.49, 28.19], [4.55, 0.43, 27.63], [4.55, 3.51, 27.63], [3.05, 5.91, 27.13], [0.29, 1.97, 26.61], [2.84, 3.93, 26.49], [2.84, 0.01, 26.49], [5.38, 5.91, 26.48], [2.62, 1.97, 25.82], [1.12, 7.41, 25.41], [1.12, 4.42, 25.41]], "largest_force_eV_per_A": 0.036}, "notes_on_the_results": {"warnings": ["In the slab of NdScO₃, the elements' potentials have shifted from the bulk's by amounts that differ by 0.31 eV, and their mean places its edges."]}, "run_times": ["structure search with the learned potential PET-MAD and D3 (140 atoms): 277 s on 16 vCPUs (AMD EPYC).", "r²SCAN+rVV10 potentials and edges of a bulk crystal in our DFT code, 2 runs (20 atoms): 8 to 13 s each on 16 vCPUs (AMD EPYC).", "HSE06 band edges of a bulk crystal in our DFT code (20 atoms): 14 s on 60 vCPUs (AMD EPYC).", "HSE06 band edges of a bulk crystal in our DFT code (20 atoms): 75 s on 60 vCPUs (AMD EPYC).", "r²SCAN+rVV10 relaxation of a slab in our DFT code, 3 runs (70 to 140 atoms): 60 to 573 s each on 16 vCPUs (AMD EPYC, Intel Xeon).", "r²SCAN+rVV10 single point of a slab in our DFT code, 3 runs (70 to 140 atoms): 43 to 306 s each on 16 vCPUs (Intel Xeon)."]}